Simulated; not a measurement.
{"series": "Core-level shifts of the host's atoms around a guest on a site of O next to N on a site of O in rutile GeO₂", "what_changes": "the guest and the charge, and with them at times the shape or the kind of site", "about": "These values are gathered from the members' own records, and the series may have further members that aren't given here. A pair of members is compared in the methods that have both. The methods disagree on it if two put it in opposite orders, each by more than any stated margin, and it's otherwise too close to tell if one is within that margin. Signs are counted likewise. A percentage is null where the mean size is within the margin. Agreement between methods doesn't show that they're right.", "quantities": [{"quantity": "the Ge 2p shift of the defect's own Ge, or else of the one whose bonds it changes most, or if our count of bonds finds none, of the one within 5.5 Å that has the largest initial-state shift, against its own site in the perfect crystal (or, if it's on none, the mean of the sites), in eV", "methods_and_checks": ["Each is a ΔSCF shift in VASP, with a whole core hole, on r²SCAN's structure in a cell of 144 sites, and is positive for a higher binding energy. A small v is a vacancy. This method missed its lab check: r²SCAN's shifts of hosts' atoms were a mean 56% off those measured for the same bonds at surfaces, at interfaces and in films, mostly too large at charged defects and too small at neutral ones, and its shifts of guests were 89% off. That of Si–H in silicon had the wrong sign, and no metal's line was checked."], "members": [{"member": "F_O–N_O(0)", "note": "The Ge is on or near a site of its own, 1.8 Å from the nearest part of the defect, and has 1 N at 1.81 Å, 4 O at 1.82 to 1.92 Å and 1 F at 2.08 Å. Another Ge's initial-state shift in r²SCAN is the other way, +0.28 eV against this one's -0.09.", "r²SCAN": -0.18, "HSE06": -0.18, "PBEsol": -0.16}, {"member": "N_O–N_O(+2)", "note": "The Ge is on or near a site of its own, 1.8 Å from the nearest part of the defect, and has 4 O at 1.72 to 1.97 Å and 1 N at 1.82 Å.", "r²SCAN": 0.62, "HSE06": 0.66, "PBEsol": 0.61}], "agreement": {"margin": 0.1, "all methods": {"on_each_member's_sign": {"agree": 2, "disagree": 0}, "on_each_pair's_order": {"agree": 1, "disagree": 0}}, "HSE06 against r²SCAN": {"on_each_member's_sign": {"agree": 2, "disagree": 0}, "on_each_pair's_order": {"agree": 1, "disagree": 0}, "mean_difference": 0.02, "mean_absolute_difference_as_percent_of_the_mean_size": 5.0, "mean_absolute_difference_in_changes_between_members_as_percent_of_their_mean_size": 5.0}, "PBEsol against r²SCAN": {"on_each_member's_sign": {"agree": 2, "disagree": 0}, "on_each_pair's_order": {"agree": 1, "disagree": 0}, "mean_difference": 0.005, "mean_absolute_difference_as_percent_of_the_mean_size": 3.8, "mean_absolute_difference_in_changes_between_members_as_percent_of_their_mean_size": 3.8}}}]}